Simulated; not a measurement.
{"formula": "Y12Ni6Ge", "space_group": "Im-3", "property": "magnetic ground state among collinear orders", "method": {"name": "r²SCAN", "program": "dft", "known_error": "On metals of V to Ni other than oxides and halides in our tests, it told rightly whether a magnet has a net moment or is an antiferromagnet in 82 of 96, made strong magnets' net moments 14% too large on average, and gave moments to 13 of 22 that have no magnetic order. Its competing phases and elements may have used any of our builds. Put on one zero, their energies agreed within 0.13 meV per atom in nine of ten, but about one magnetic run in fifty ended in another state."}, "notes": ["The moments are spins alone, and a site's is that within a sphere whose radius is about 0.4 of its atom's shortest bond."], "caution": "Some of these results are doubtful; see the notes after them.", "values": {"magnetic_order": "ferromagnetic", "kind_of_order_is_decided_in_this_method": false, "net_moment_μB_per_formula_unit": 1.54, "magnetisation_T": 0.04, "site_moments_μB": {"Ni": 0.06}, "spin_polarisation_at_fermi_level_percent": -11, "list_of_orders": [{"order": "parallel spins", "energy_meV_per_magnetic_atom": 0}, {"order": "no moments", "energy_meV_per_magnetic_atom": 4.1}]}, "structure": {"cell": {"a": 9.668}, "sites": [["Y", "24g", 0, 0.1882, 0.3023], ["Ni", "12e", 0.1217, 0, 0.5], ["Ge", "2a", 0, 0, 0]], "relaxed_in": "r²SCAN", "starting_structure": "a guess, made by putting other elements into another crystal's structure, and relaxing or resizing it with learned potentials"}, "ground_state": {"method": "r²SCAN", "program": "dft", "energy_above_hull_meV_per_atom": 25}, "notes_on_the_results": {"notes": ["By their coarse meshes of k-points, the list's energies can be several meV off.", "The polarisation is averaged over about 0.1 eV, and is negative since it favours the minority spin.", "The magnetic order is undecided, since the lowest states are too close to rank with confidence. One of them has no moments, and the values are for another. DFT often gives a metal weak moments that the real one lacks, so this one's may not be real.", "No state is clearly lower than this one, of those found from eight collinear starts. The list's distances and energies, per Ni, are from rougher runs with fewer k-points, on the structure relaxed from parallel spins. With the full k-points, and relaxed only where that promised a gain, the best other state lies 3.4 meV per Ni higher. Most of the moment lies outside the spheres of the atoms that count as magnetic, so these energies aren't couplings between those atoms' spins. One rougher run, whose opposed spins are slight within the atomic spheres, ended 2.0 meV per Ni above parallel spins, and isn't counted among the other states."]}}